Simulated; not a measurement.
{"formula": "Ra2PaAs3", "space_group": "C2/m", "property": "Bader charges", "method": {"name": "r²SCAN+rVV10, with Bader's analysis of the density", "program": "our DFT code", "known_error": "In our tests on over 100 crystals, our DFT code's and VASP's mean charges of an element differed by 0.01 e in the median, and by about 0.3 e at most, in perchlorates, where our DFT code's match a calculation with all the electrons."}, "notes": ["A Bader charge is not an oxidation state: in a salt it's usually smaller, and in an alloy it also counts how the atoms share the space.", "Our own script averages the atoms' charges, and gives any maximum of the density on a bond between two like atoms of a non-metal or metalloid to those atoms.", "The values leave out spin–orbit coupling.", "The remaining notes are on the crystal's structure and ground state.", "Nearly all the compounds of Ra from which the hull is built are copies of like elements' compounds, so a missing competing phase is likelier than usual.", "Few compounds of Pa have been made, so a missing competing phase is likelier than usual."], "caution": "The crystal's structure or ground state is in some doubt; see the notes after the results.", "structure": {"cell": {"a": 7.809, "b": 13.49, "c": 8.083, "beta": 108.88}, "sites": [["Ra", "2a", 0, 0, 0], ["Ra", "2d", 0, 0.5, 0.5], ["Ra", "4g", 0, 0.342, 0], ["Pa", "4h", 0, 0.1678, 0.5], ["As", "4i", 0.1915, 0, 0.7], ["As", "8j", 0.2425, 0.1879, 0.2944]], "relaxed_in": "r²SCAN+rVV10", "starting_structure": "a guess, made by putting other elements into another crystal's structure, with its cell estimated from like compounds, by learned potentials and a fit to DFT's volumes"}, "values": {"mean_charges_e": {"Ra": 1.34, "Pa": 1.92, "As": -1.53}, "mean_basin_volumes_Å3": {"Ra": 33.2, "Pa": 22.7, "As": 37.5}}, "ground_state": {"method": "r²SCAN+rVV10", "program": "our DFT code", "energy_above_hull_meV_per_atom": 0, "magnetic_order": "none"}, "notes_on_the_results": {"notes": ["The remaining notes are on the crystal's structure and ground state.", "At its size, the gap in r²SCAN+rVV10 is typically 20 to 40% too narrow, by our tests, and can be under half the real one."]}, "run_times": {"this_property": ["Our DFT code, r²SCAN+rVV10 single point with Bader charges (12 atoms, 96 k-points): 28 s on 16 vCPUs (Intel Xeon)."]}}